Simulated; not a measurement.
{"series": "Pairs of an interstitial N with a defect on a site of Al in wurtzite AlN, at the charge -1", "what_changes": "the partner", "about": "These values are gathered from the members' own records, and the series may have further members that aren't given here. A pair of members is compared in the methods that have both. The methods disagree on it if two put it in opposite orders, each by more than any stated margin, and it's otherwise too close to tell if one is within that margin. Signs are counted likewise. A percentage is null where the mean size is within the margin. Agreement between methods doesn't show that they're right.", "quantities": [{"quantity": "the relaxation volume with the Fermi level tied to the valence band's edge, in Å³", "methods_and_checks": ["Plane-wave PAW DFT, from supercells' stresses, with each method on its own lattice. Against measurements, and as a share of their mean size, HSE06 missed the volumes of 12 dopants in Si, Ge, GaAs and diamond by 20% on average, the pressure shifts of 16 levels in Si, Ge, GaAs and InP by 19%, and the traceless dipoles of 6 defects in Si and diamond by 26%, with every clear sign right. Most of those levels' shifts are largely the band's own. No other host was checked, and so no oxide or nitride."], "members": [{"member": "B on a site of Al", "HSE06": 0.5, "DD-r²SCAN": 0.6, "r²SCAN": 0.7}, {"member": "Sc on a site of Al", "HSE06": 16.7, "DD-r²SCAN": 16.7, "r²SCAN": 16.8}, {"member": "Y on a site of Al", "HSE06": 23.2, "DD-r²SCAN": 23.2, "r²SCAN": 23.4}], "agreement": {"margin": 0.7, "all methods": {"on_each_member's_sign": {"agree": 2, "disagree": 0, "too_close_to_tell": 1}, "on_each_pair's_order": {"agree": 3, "disagree": 0}}, "DD-r²SCAN against HSE06": {"on_each_member's_sign": {"agree": 2, "disagree": 0, "too_close_to_tell": 1}, "on_each_pair's_order": {"agree": 3, "disagree": 0}, "mean_difference": 0.0333, "mean_absolute_difference_as_percent_of_the_mean_size": 0.2, "mean_absolute_difference_in_changes_between_members_as_percent_of_their_mean_size": 0.4}, "r²SCAN against HSE06": {"on_each_member's_sign": {"agree": 2, "disagree": 0, "too_close_to_tell": 1}, "on_each_pair's_order": {"agree": 3, "disagree": 0}, "mean_difference": 0.167, "mean_absolute_difference_as_percent_of_the_mean_size": 1.2, "mean_absolute_difference_in_changes_between_members_as_percent_of_their_mean_size": 0.4}}}]}